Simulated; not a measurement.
{"property": "segregation of a dopant, solute or vacancy to a planar fault", "host": "AlSb", "host_structure": "zinc-blende", "fault": "intrinsic stacking fault on (1 1 1)", "guest": "N on a site of Sb, neutral", "series": ["Guests on sites of Sb at the intrinsic stacking fault on (1 1 1) in zinc-blende AlSb"], "definition": "A segregation energy is that of the cell with the guest at a site, less that with it at the reference, 13.8 Å from the fault's middle. A negative one means that the fault binds the guest. The record is for this charge alone, which needn't be the stable one.", "method": "r²SCAN in VASP 6.6.1, with plane waves and PAW, in a fixed periodic cell of 192 sites, in which the faults lie 29 Å apart and the guest 15.1 Å from its images. The learned potential PET-MAD, which knows no charge, relaxed 20 starts, with the guest or its neighbours pushed off each site. r²SCAN relaxed every atom, from each ideal site, shaken and without symmetry. It took the PAW files Sb_GW, Al and N, and our own optimiser moved the atoms. Any Bader charges are critic2's, on VASP's grid, and any moments are within the PAW spheres. The plane waves had a cutoff of 500 eV, with Gaussian smearing of 0.01 eV, and energies are taken to zero width. The k-mesh was 2×2×1, shifted off Γ. Each final structure was run with and without spin, unless it had closed shells and a gap of over 0.4 eV, and the lower state kept. HSE06 and PBEsol repeated the main sites as single points on r²SCAN's structures, at 500 and 500 eV. The structures were scaled by 0.998 for PBEsol, which brings the pure host to that functional's own volume. HSE06 began from r²SCAN's spin, at the one k-point (¼, ¼, ¼) and with a coarser grid for the orbitals, and its energies add r²SCAN's change from those to its own mesh and grid. There is no spin–orbit coupling, and no vibration or temperature. Neighbours are listed out to 3.26 Å, or to 1.22 times the nearest one's distance if that is more. The clean fault's and the perfect crystal's values are from smaller cells, with their own meshes and cutoffs.", "known_errors": "No segregation energy has been checked against a measurement. Wider or longer cells moved ten guests' energies by 0.003 eV (3%) on average, and at most by 0.019. A search with about three times the starts, and harder shakes, changed one of 32 cases drawn at random by over 0.01 eV: an interstitial H, by 0.08. None of those guests had a lone pair. Any checks and tests that are quoted were made in another program, our DFT code, on like cells. On 33 cases in semiconductors, the two programs' segregation energies differed on average by 0.005 eV (2%) in r²SCAN and 0.004 (2%) in HSE06, and at most by 0.04 of 1.5 eV.", "segregation_energy_on_the_site_nearest_the_fault's_middle_eV": {"r2SCAN": 0.022, "HSE06": -0.007, "PBEsol": -0.005}, "agreement": "A method is within 0.01 of zero, so the sign is unsure. They span 0.029, or 256% of their mean size.", "lowest_site_near_the_fault": {"height_ang": -4.03, "segregation_energy_eV": {"r2SCAN": 0.015, "HSE06": 0.006, "PBEsol": 0.008}}, "sites": [{"height_ang": -0.45, "segregation_energy_eV": {"r2SCAN": 0.022, "HSE06": -0.007, "PBEsol": -0.005}, "r2SCAN": {"without_the_guest": {"stacking": "hexagonal", "neighbours_ang": "3 Al at 2.679, 1 Al at 2.688"}, "neighbours_ang": "4 Al at 2.041", "move_off_the_site_ang": 0.01, "bader_charge_e": -2.4, "gap_on_a_mesh_that_misses_the_band_edges_eV": 1.12}}, {"height_ang": 3.14, "segregation_energy_eV": {"r2SCAN": 0.022, "HSE06": -0.002, "PBEsol": -0.001}, "r2SCAN": {"without_the_guest": {"stacking": "hexagonal", "neighbours_ang": "3 Al at 2.677, 1 Al at 2.688"}, "neighbours_ang": "4 Al at 2.042", "move_off_the_site_ang": 0.0, "bader_charge_e": -2.4, "gap_on_a_mesh_that_misses_the_band_edges_eV": 1.13}}, {"height_ang": -4.03, "segregation_energy_eV": {"r2SCAN": 0.015, "HSE06": 0.006, "PBEsol": 0.008}, "r2SCAN": {"without_the_guest": {"stacking": "cubic", "neighbours_ang": "4 Al at 2.678"}, "neighbours_ang": "1 Al at 2.038, 3 Al at 2.044", "move_off_the_site_ang": 0.01, "bader_charge_e": -2.4, "gap_on_a_mesh_that_misses_the_band_edges_eV": 1.12}}, {"height_ang": -11.17, "segregation_energy_eV": {"r2SCAN": 0.002}, "r2SCAN": {"without_the_guest": {"stacking": "cubic", "neighbours_ang": "4 Al at 2.676"}, "neighbours_ang": "1 Al at 2.037, 3 Al at 2.045", "move_off_the_site_ang": 0.0, "bader_charge_e": -2.4, "gap_on_a_mesh_that_misses_the_band_edges_eV": 1.12}}, {"height_ang": 13.84, "role": "the reference", "stands_at_eV": 0.0, "r2SCAN": {"without_the_guest": {"stacking": "cubic", "neighbours_ang": "4 Al at 2.676"}, "neighbours_ang": "1 Al at 2.037, 3 Al at 2.044", "move_off_the_site_ang": 0.0, "bader_charge_e": -2.4, "gap_on_a_mesh_that_misses_the_band_edges_eV": 1.12}}], "change_in_the_fault's_energy_for_each_percent_of_those_sites_mJ_per_m2": {"about": "It's an estimate for dilute guests spread at random, with no segregation. One part sums the energies on the 3 atomic planes of Sb nearest the fault, and is uncertain by about 0.1, from the reference alone. The other is from the fault's own stress, as each per cent changes the lattice by −0.323%, taken as alike along all axes.", "r2SCAN": -1.2, "its_parts": {"from_the_sites": 0.6, "from_the_lattice": -1.7}}, "relaxation_volume_at_the_reference_from_the_cell's_pressure_r2SCAN_ang3": -57.3, "clean_fault_r2SCAN": {"energy_mJ_per_m2": 29.4, "expansion_along_the_normal_ang": 0.032, "volume_for_each_site_ang3": 29.55}, "perfect_crystal_r2SCAN": {"space_group": "F-43m (216)", "unstrained_cell_to_which_the_indices_refer": {"a_ang": 6.181, "b_ang": 6.181, "c_ang": 6.181, "alpha": 90.0, "beta": 90.0, "gamma": 90.0}, "bulk_modulus_at_fixed_shape_and_sites_GPa": 56, "unstrained_gap_on_its_own_denser_mesh_eV": 1.49}, "structures_r2SCAN": {"about": "The atoms are those nearest the guest, in Å from it, with z along the fault's normal.", "cell_ang": [[13.112, -7.57, 0.0], [0.0, 15.14, 0.0], [0.0, 0.0, 28.58]], "at_a_height_of_-0.45_ang": ["N 0.000 0.000 0.000", "Al 1.667 0.963 0.674", "Al -0.001 -1.926 0.673", "Al -1.669 0.963 0.674", "Al -0.001 0.000 -2.042", "Sb 2.085 1.205 3.411", "Sb -0.001 -2.408 3.411", "Sb -2.087 1.205 3.411", "Sb 2.083 3.627 -0.007", "Sb 4.181 -0.008 -0.006", "Sb 2.085 1.205 -3.420", "Sb -2.100 -3.618 -0.007", "Sb 2.098 -3.619 -0.006", "Sb -4.183 -0.008 -0.006", "Sb -0.001 -2.410 -3.420", "Sb -2.088 1.205 -3.419", "Sb -2.086 3.627 -0.006", "Al -0.001 0.001 4.546"], "at_the_reference": ["N 0.000 0.000 0.000", "Al 0.000 0.000 -2.037", "Al -1.670 -0.964 0.678", "Al 0.001 1.929 0.678", "Al 1.671 -0.964 0.678", "Sb -2.092 -1.207 3.395", "Sb 2.082 1.202 -3.403", "Sb 0.000 -2.404 -3.403", "Sb -2.082 1.202 -3.403", "Sb 0.000 2.415 3.396", "Sb 2.092 -1.207 3.395", "Sb 2.091 3.629 0.006", "Sb -2.097 -3.625 0.006", "Sb 2.097 -3.625 0.006", "Sb -4.188 -0.004 0.006", "Sb -2.091 3.629 0.006", "Sb 4.189 -0.003 0.006"]}, "run_times": ["r²SCAN relaxation of the perfect crystal, in VASP (2 atoms): 139 s on 16 vCPUs (AMD EPYC).", "r²SCAN relaxation of a fault, with single points of it and of the perfect crystal, in VASP (16 atoms): 606 s on 32 vCPUs (AMD EPYC).", "a search of a guest's sites and forms on the learned potential PET-MAD (192 atoms): 75 s on 16 vCPUs (AMD EPYC).", "r²SCAN runs of the wide cell without a guest, in VASP, 2 runs (192 atoms): 1,821 to 4,555 s each on 32 vCPUs (AMD EPYC, Intel Xeon).", "r²SCAN relaxation and single point of a guest at one site, in VASP, 5 runs (192 atoms): 8,244 to 12,565 s each on 32 vCPUs (AMD EPYC, Intel Xeon).", "HSE06 single points on r²SCAN's structures, in VASP, 4 runs (192 atoms): 2,947 to 3,999 s each on 32 vCPUs (AMD EPYC).", "PBEsol search for the perfect crystal's volume, in VASP (2 atoms): 26 s on 16 vCPUs (AMD EPYC).", "PBEsol single points on r²SCAN's structures, in VASP, 4 runs (192 atoms): 614 to 812 s each on 32 vCPUs (AMD EPYC)."]}